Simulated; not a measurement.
{"series": "The (111) films of Ag (fcc), with F on the upper face", "what_changes": "the thickness", "about": "These values are gathered from the members' own records, and the series may have further members that aren't given here. A pair of members is compared in the methods that have both. The methods disagree on it if two put it in opposite orders, each by more than any stated margin, and it's otherwise too close to tell if one is within that margin. Signs are counted likewise. A percentage is null where the mean size is within the margin. Agreement between methods doesn't show that they're right.", "quantities": [{"quantity": "the ballistic conductance per area along [10-1], in 1/(fΩ m²)", "methods_and_checks": ["Plane-wave DFT in VASP, for perfect, free-standing cuts through the crystal, relaxed in r²SCAN, and scaled to each other method's lattice. The cover has one atom in every 2 repeats of the bare film, or 6.9 per nm². It's perfectly ordered, so it changes the bands but scatters nothing. Its atoms lie 2.9 Å apart, in rows that are 5.0 Å apart and run at 60° to [10-1] and 30° to [1-21]. Sizes are nominal. The ballistic conductance counts the open channels at 300 K, and isn't a resistivity. It hasn't been checked against measurements."], "members": [{"member": "0.71 nm, of Ag6F", "r²SCAN": 0.586, "PBEsol": 0.612, "RPBE": 0.561}, {"member": "1.19 nm, of Ag10F", "r²SCAN": 0.654, "PBEsol": 0.645, "RPBE": 0.621}], "agreement": {"margin": 0.03, "all methods": {"on_each_member's_sign": {"agree": 2, "disagree": 0}, "on_each_pair's_order": {"agree": 1, "disagree": 0}}, "PBEsol against r²SCAN": {"on_each_member's_sign": {"agree": 2, "disagree": 0}, "on_each_pair's_order": {"agree": 1, "disagree": 0}, "mean_difference": 0.0085, "mean_absolute_difference_as_percent_of_the_mean_size": 2.8, "mean_absolute_difference_in_changes_between_members_as_percent_of_their_mean_size": 51.5}, "RPBE against r²SCAN": {"on_each_member's_sign": {"agree": 2, "disagree": 0}, "on_each_pair's_order": {"agree": 1, "disagree": 0}, "mean_difference": -0.029, "mean_absolute_difference_as_percent_of_the_mean_size": 4.7, "mean_absolute_difference_in_changes_between_members_as_percent_of_their_mean_size": 11.8}}}, {"quantity": "the ballistic conductance per area along [1-21], in 1/(fΩ m²)", "methods_and_checks": ["Plane-wave DFT in VASP, for perfect, free-standing cuts through the crystal, relaxed in r²SCAN, and scaled to each other method's lattice. The cover has one atom in every 2 repeats of the bare film, or 6.9 per nm². It's perfectly ordered, so it changes the bands but scatters nothing. Its atoms lie 2.9 Å apart, in rows that are 5.0 Å apart and run at 60° to [10-1] and 30° to [1-21]. Sizes are nominal. The ballistic conductance counts the open channels at 300 K, and isn't a resistivity. It hasn't been checked against measurements."], "members": [{"member": "0.71 nm, of Ag6F", "r²SCAN": 0.698, "PBEsol": 0.736, "RPBE": 0.665}, {"member": "1.19 nm, of Ag10F", "r²SCAN": 0.719, "PBEsol": 0.69, "RPBE": 0.693}], "agreement": {"margin": 0.03, "all methods": {"on_each_member's_sign": {"agree": 2, "disagree": 0}, "on_each_pair's_order": {"agree": 0, "disagree": 0, "too_close_to_tell": 1}}, "PBEsol against r²SCAN": {"on_each_member's_sign": {"agree": 2, "disagree": 0}, "on_each_pair's_order": {"agree": 0, "disagree": 0, "too_close_to_tell": 1}, "mean_difference": 0.0045, "mean_absolute_difference_as_percent_of_the_mean_size": 4.7, "mean_absolute_difference_in_changes_between_members_as_percent_of_their_mean_size": null}, "RPBE against r²SCAN": {"on_each_member's_sign": {"agree": 2, "disagree": 0}, "on_each_pair's_order": {"agree": 0, "disagree": 0, "too_close_to_tell": 1}, "mean_difference": -0.0295, "mean_absolute_difference_as_percent_of_the_mean_size": 4.2, "mean_absolute_difference_in_changes_between_members_as_percent_of_their_mean_size": null}}}, {"quantity": "the adsorption energy over half a molecule, in eV", "methods_and_checks": ["Plane-wave DFT in VASP, for perfect, free-standing cuts through the crystal, relaxed in r²SCAN, and scaled to each other method's lattice. The cover has one atom in every 2 repeats of the bare film, or 6.9 per nm². It's perfectly ordered, so it changes the bands but scatters nothing. Its atoms lie 2.9 Å apart, in rows that are 5.0 Å apart and run at 60° to [10-1] and 30° to [1-21]. Sizes are nominal. The ballistic conductance counts the open channels at 300 K, and isn't a resistivity. It hasn't been checked against measurements."], "members": [{"member": "0.71 nm, of Ag6F", "r²SCAN": -2.68, "PBEsol": -2.36, "RPBE": -2.21}, {"member": "1.19 nm, of Ag10F", "r²SCAN": -2.69, "PBEsol": -2.37, "RPBE": -2.22}], "agreement": {"margin": 0.03, "all methods": {"on_each_member's_sign": {"agree": 2, "disagree": 0}, "on_each_pair's_order": {"agree": 0, "disagree": 0, "too_close_to_tell": 1}}, "PBEsol against r²SCAN": {"on_each_member's_sign": {"agree": 2, "disagree": 0}, "on_each_pair's_order": {"agree": 0, "disagree": 0, "too_close_to_tell": 1}, "mean_difference": 0.32, "mean_absolute_difference_as_percent_of_the_mean_size": 11.9, "mean_absolute_difference_in_changes_between_members_as_percent_of_their_mean_size": null}, "RPBE against r²SCAN": {"on_each_member's_sign": {"agree": 2, "disagree": 0}, "on_each_pair's_order": {"agree": 0, "disagree": 0, "too_close_to_tell": 1}, "mean_difference": 0.47, "mean_absolute_difference_as_percent_of_the_mean_size": 17.5, "mean_absolute_difference_in_changes_between_members_as_percent_of_their_mean_size": null}}}]}